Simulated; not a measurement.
{"title": "Ordered monolayers of R–SH (R = 1H,1H,2H,2H-perfluorodecyl) on bare TiC(100)", "method": "Plane-wave PAW DFT in VASP 6.6.1, at 0 K with no vibrations. rev-vdW-DF2 relaxed the structures, and r²SCAN+rVV10, optB88-vdW and BEEF-vdW are single points on those. The three vdW-DFs use VASP's recommended PAW datasets at 500 eV, and r²SCAN+rVV10 harder ones at 600 eV. The single points have real-space projectors, a dipole correction and on a metal a finer mesh of k-points than the relaxations. Smearing is Gaussian, of 0.15 eV on a metal and otherwise 0.03, and energies are extrapolated to none. At each density, rigid molecules with extended chains were packed from random starts, the learned potential PET-MAD-S with D3 relaxed and varied the best of those, and DFT relaxed the lowest few. The free molecule is the lowest of up to four conformers, with its chain extended.", "known_errors": "This kind of calculation missed our marks against measured monolayers, each of which was compared at its measured density, or else at the one with the lowest energy per molecule. For 33 layers the change of work function was off by 0.5 to 0.6 eV (69 to 87%, by the functional), mostly too negative, which is about as poor as guessing one value. Only 8 of those were measured from a clean face, and there rev-vdW-DF2 was off by 0.4 eV (56%). The tilts of 22 were off by 23° (109%), mostly too large. The thicknesses of 13 were off by 18%, and the densities of 18 by 19%, both mostly too small. The energies are unchecked. A second, harder search of 55 random layers found a packing over 0.1 eV lower for 3 of them, by up to 0.3 eV (16%). It moved their changes of work function, which depend strongly on the packing, by about 0.14 eV (12%) on average, and by up to 1.6 eV. Finer k-points moved 16 layers' energies by at most 0.02 eV (0.3% on average). The layer is a perfect crystal with at most three molecules in its cell, on a flat face. So small a cell can space the heads unevenly, which overstates a layer's crowding. A real layer has disordered chains, domains and pinholes, and may rebuild the face, as thiolates do on Cu, Ag and Au by binding adatoms. The search started from the stated form of the head, with acidic protons free to move, so another form may be lower. No barrier to forming the layer, or to its falling apart, was calculated. The energies leave out the entropy that a gas loses on binding, and any solvent, so they don't by themselves say which density forms. ", "face": {"name": "bare TiC(100)", "made": "The slab was cut from the bulk crystal, with 4 atomic layers. The lowest 2 are held at the bulk's places. It keeps the lattice constants of r²SCAN+rVV10, and was relaxed again in each layer's own cell.", "known_error": "This slab is thin: with four more planes, two layers' changes of work function moved by 0.10 and 0.06 eV (5 and 19%), and the energy moved by at most 0.05 eV (4%)."}, "molecule": {"formula": "C₁₀H₅F₁₇S", "smiles": "SCCC(F)(F)C(F)(F)C(F)(F)C(F)(F)C(F)(F)C(F)(F)C(F)(F)C(F)(F)F", "R": "1H,1H,2H,2H-perfluorodecyl"}, "equation": "R–SH → RS* + ½ H₂", "notation": "* marks what is on the face, and a negative energy is downhill from the clean face and the gas. A tilt is from the face's normal, and the thickness runs from the clean face's highest atom to each molecule's highest, both other than H, and is averaged over the cell's molecules. The change of work function is that of the vacuum level over the face, against that under the slab.", "layers": [{"molecules_per_nm²": 3.57, "area_per_molecule_Å²": 28.0, "molecules_in_the_cell": 2, "k_points": "7×5", "energy_of_the_equation_per_molecule_eV": {"rev-vdW-DF2": -1.46, "r²SCAN+rVV10": -1.62, "optB88-vdW": -1.87, "BEEF-vdW": -1.34}, "energy_per_area_in_rev-vdW-DF2_eV_per_nm²": -5.2, "change_of_work_function_eV": {"rev-vdW-DF2": -0.13, "r²SCAN+rVV10": -0.2, "optB88-vdW": -0.1, "BEEF-vdW": 0.01}, "work_function_of_the_clean_slab_eV": {"rev-vdW-DF2": 4.68, "r²SCAN+rVV10": 4.53, "optB88-vdW": 4.68, "BEEF-vdW": 4.63}, "tilt_of_each_tail_degrees": [24, 22], "thickness_Å": 14.6, "gauche_bonds_within_the_cell's_tails": 0, "each_molecule's_bonds_to_the_face_Å": ["S–C 1.82, S–Ti 2.51, S–Ti 2.67", "S–C 1.82, S–Ti 2.50, S–Ti 2.70"], "packings_relaxed_with_the_potential": 78, "DFT's_other_packings_above_it_eV_per_molecule": [0.06, 0.11]}, {"molecules_per_nm²": 3.06, "area_per_molecule_Å²": 32.7, "molecules_in_the_cell": 2, "k_points": "4×6", "energy_of_the_equation_per_molecule_eV": {"rev-vdW-DF2": -1.47, "r²SCAN+rVV10": -1.63, "optB88-vdW": -1.88, "BEEF-vdW": -1.29}, "energy_per_area_in_rev-vdW-DF2_eV_per_nm²": -4.5, "change_of_work_function_eV": {"rev-vdW-DF2": -0.15, "r²SCAN+rVV10": -0.2, "optB88-vdW": -0.12, "BEEF-vdW": -0.04}, "work_function_of_the_clean_slab_eV": {"rev-vdW-DF2": 4.69, "r²SCAN+rVV10": 4.55, "optB88-vdW": 4.7, "BEEF-vdW": 4.65}, "tilt_of_each_tail_degrees": [38, 38], "thickness_Å": 12.7, "gauche_bonds_within_the_cell's_tails": 0, "each_molecule's_bonds_to_the_face_Å": ["S–C 1.80, S–Ti 2.49, S–Ti 2.78, S–Ti 3.16", "S–C 1.81, S–Ti 2.48, S–Ti 2.88, S–Ti 3.07"], "packings_relaxed_with_the_potential": 80, "DFT's_other_packings_above_it_eV_per_molecule": [0.02, 0.05]}, {"molecules_per_nm²": 2.68, "area_per_molecule_Å²": 37.3, "molecules_in_the_cell": 1, "k_points": "7×7", "energy_of_the_equation_per_molecule_eV": {"rev-vdW-DF2": -1.62, "r²SCAN+rVV10": -1.76, "optB88-vdW": -2.03, "BEEF-vdW": -1.45}, "energy_per_area_in_rev-vdW-DF2_eV_per_nm²": -4.3, "change_of_work_function_eV": {"rev-vdW-DF2": -0.15, "r²SCAN+rVV10": -0.21, "optB88-vdW": -0.12, "BEEF-vdW": -0.04}, "work_function_of_the_clean_slab_eV": {"rev-vdW-DF2": 4.7, "r²SCAN+rVV10": 4.54, "optB88-vdW": 4.69, "BEEF-vdW": 4.64}, "tilt_of_each_tail_degrees": [49], "thickness_Å": 11.4, "gauche_bonds_within_the_cell's_tails": 0, "each_molecule's_bonds_to_the_face_Å": ["S–C 1.81, S–Ti 2.50, S–Ti 2.57"], "packings_relaxed_with_the_potential": 66, "DFT's_other_packings_above_it_eV_per_molecule": [0.05, 0.22]}], "between_the_densities": {"molecules_per_nm²_with_the_lowest_energy_per_molecule": {"rev-vdW-DF2": 2.68, "r²SCAN+rVV10": 2.68, "optB88-vdW": 2.68, "BEEF-vdW": 2.68}, "one_density_is_within_0.05_eV_of_the_lowest_in_every_method": true, "energy_of_each_added_molecule_eV": {"from 2.68 to 3.06 per nm²": {"rev-vdW-DF2": -0.4, "r²SCAN+rVV10": -0.7, "optB88-vdW": -0.8, "BEEF-vdW": -0.2}, "from 3.06 to 3.57 per nm²": {"rev-vdW-DF2": -1.4, "r²SCAN+rVV10": -1.6, "optB88-vdW": -1.8, "BEEF-vdW": -1.7}}, "note": "An added molecule's energy is a small difference between two layers, which magnifies their errors several times."}, "structure_of_one_layer": {"molecules_per_nm²": 3.06, "cell_Å": [[-5.932, 7.626, 0.0], [-5.931, -3.389, 0.0], [0.0, 0.0, 42.0]], "atoms_Å": ["Ti -6.36 -1.27 1.00 held", "C -4.24 -0.85 1.00 held", "Ti -4.24 -0.85 3.16 held", "C -2.12 -0.42 3.16 held", "Ti -2.12 -0.42 5.29", "C -0.00 -0.01 5.32", "Ti 0.05 -0.01 7.39", "C -2.99 3.82 7.62", "Ti -4.66 1.27 1.00 held", "C -2.54 1.69 1.00 held", "Ti -2.54 1.69 3.16 held", "C -6.36 -1.27 3.16 held", "Ti -6.37 -1.27 5.29", "C -4.24 -0.85 5.32", "Ti -4.29 -0.87 7.36", "C -7.20 2.98 7.49", "Ti -9.74 4.66 1.00 held", "C -7.63 5.08 1.00 held", "Ti -7.63 5.08 3.16 held", "C -5.51 5.51 3.16 held", "Ti -5.51 5.51 5.28", "C -9.32 2.54 5.31", "Ti -9.33 2.58 7.36", "C -6.34 -1.28 7.50", "Ti -2.12 -0.42 1.00 held", "C 0.00 0.00 1.00 held", "Ti 0.00 0.00 3.16 held", "C -9.74 4.66 3.16 held", "Ti -9.74 4.66 5.28", "C -7.63 5.09 5.32", "Ti -7.61 5.04 7.37", "C -4.68 1.27 7.51", "Ti -7.20 2.97 1.00 held", "C -5.08 3.39 1.00 held", "Ti -5.08 3.39 3.16 held", "C -2.97 3.81 3.16 held", "Ti -2.95 3.82 5.29", "C -6.79 0.85 5.32", "Ti -6.74 0.86 7.41", "C -9.75 4.64 7.50", "Ti -5.51 5.51 1.00 held", "C -9.32 2.54 1.00 held", "Ti -9.32 2.54 3.16 held", "C -7.20 2.97 3.16 held", "Ti -7.20 2.96 5.28", "C -5.08 3.39 5.33", "Ti -5.13 3.38 7.38", "C -2.13 -0.46 7.58", "Ti -2.97 3.81 1.00 held", "C -6.78 0.85 1.00 held", "Ti -6.78 0.85 3.16 held", "C -4.66 1.27 3.16 held", "Ti -4.66 1.27 5.28", "C -2.55 1.69 5.34", "Ti -2.58 1.68 7.41", "C -5.51 5.50 7.50", "S -1.98 0.13 9.28", "C -3.31 -0.70 10.31", "C -4.06 0.37 11.10", "C -5.03 -0.26 12.08", "F -4.39 -1.19 12.87", "F -6.05 -0.93 11.42", "C -5.70 0.77 13.04", "F -6.22 1.79 12.26", "F -4.73 1.31 13.83", "C -6.87 0.22 13.94", "F -8.03 0.26 13.21", "F -6.62 -1.08 14.27", "C -7.08 1.03 15.27", "F -6.96 2.36 14.99", "F -6.10 0.66 16.14", "C -8.48 0.79 15.94", "F -9.39 1.59 15.31", "F -8.84 -0.52 15.77", "C -8.50 1.11 17.48", "F -7.93 0.07 18.15", "F -7.77 2.24 17.70", "C -9.94 1.34 18.04", "F -10.78 0.38 17.53", "F -10.38 2.57 17.66", "C -10.05 1.26 19.60", "F -9.12 2.05 20.18", "F -11.28 1.69 19.97", "F -9.89 -0.00 20.04", "H -2.79 -1.40 10.97", "H -3.99 -1.31 9.68", "H -4.63 1.02 10.41", "H -3.36 0.99 11.67", "S -8.29 0.44 9.31", "C -8.98 1.90 10.23", "C -10.29 1.52 10.90", "C -10.71 2.56 11.93", "F -11.10 3.74 11.31", "F -9.64 2.87 12.75", "C -11.88 2.06 12.82", "F -11.42 0.96 13.49", "F -12.89 1.64 11.99", "C -12.47 3.10 13.83", "F -11.47 3.86 14.36", "F -13.31 3.92 13.12", "C -13.25 2.45 15.02", "F -12.36 1.72 15.74", "F -14.20 1.61 14.50", "C -13.94 3.44 16.01", "F -12.97 4.13 16.68", "F -14.71 4.33 15.32", "C -14.87 2.72 17.06", "F -16.04 2.39 16.42", "F -14.28 1.57 17.49", "C -15.21 3.58 18.32", "F -15.62 4.82 17.91", "F -14.09 3.71 19.08", "C -16.33 2.98 19.23", "F -15.98 1.75 19.66", "F -16.48 3.79 20.31", "F -17.51 2.90 18.59", "H -9.07 2.83 9.62", "H -8.19 2.11 10.96", "H -10.18 0.56 11.43", "H -11.10 1.43 10.16"]}, "run_times": ["rev-vdW-DF2 relaxation of a molecule in VASP, with the learned potential PET-MAD-S choosing the steps, 2 runs (33 atoms): 560 to 885 s each on 32 vCPUs (AMD EPYC).", "single points of a molecule in VASP, in rev-vdW-DF2, optB88-vdW, BEEF-vdW (33 atoms): 979 s on 32 vCPUs (AMD EPYC).", "single points of a molecule in VASP, in r²SCAN+rVV10 (33 atoms): 434 s on 32 vCPUs (AMD EPYC).", "rev-vdW-DF2 relaxation of a molecule in VASP, with the learned potential PET-MAD-S choosing the steps (2 atoms): 160 s on 8 vCPUs (AMD EPYC).", "single points of a molecule in VASP, in rev-vdW-DF2, optB88-vdW, BEEF-vdW (2 atoms): 206 s on 8 vCPUs (AMD EPYC).", "single points of a molecule in VASP, in r²SCAN+rVV10 (2 atoms): 183 s on 8 vCPUs (AMD EPYC).", "search over packings with the learned potential PET-MAD-S and D3, 2 runs (112 to 120 atoms): 506 to 552 s each on 32 vCPUs (AMD EPYC, Intel Xeon).", "rev-vdW-DF2 relaxation in VASP, with the learned potential PET-MAD-S choosing the steps, 11 runs (56 to 120 atoms): 1,453 to 8,352 s each on 32 vCPUs (AMD EPYC, Intel Xeon).", "rev-vdW-DF2 relaxation in VASP, with the learned potential PET-MAD-S choosing the steps, 5 runs (32 to 48 atoms): 1,473 to 2,233 s each on 16 vCPUs (AMD EPYC).", "single points in VASP, in rev-vdW-DF2, optB88-vdW, BEEF-vdW, 5 runs (56 to 120 atoms): 2,148 to 5,161 s each on 32 vCPUs (AMD EPYC, Intel Xeon).", "single points in VASP, in r²SCAN+rVV10, 6 runs (32 to 120 atoms): 3,164 to 16,901 s each on 32 vCPUs (AMD EPYC).", "single points in VASP, in rev-vdW-DF2, with spin, 3 runs (64 to 120 atoms): 1,494 to 3,763 s each on 32 vCPUs (Intel Xeon).", "single points in VASP, in rev-vdW-DF2, optB88-vdW, BEEF-vdW, 3 runs (32 to 48 atoms): 2,096 to 5,733 s each on 16 vCPUs (AMD EPYC, Intel Xeon).", "search over packings with the learned potential PET-MAD-S and D3 (64 atoms): 272 s on 16 vCPUs (AMD EPYC)."]}